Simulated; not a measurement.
{"formula": "La2Pt4P3", "space_group": "I-4m2", "property": "orbital make-up of the electronic states", "method": {"name": "r²SCAN, with Löwdin's projections of the states", "program": "our DFT code", "known_error": "In our tests on 61 crystals, our DFT code and VASP agreed within 0.05 eV on a centre and 1 point on a share nine times in ten, but another choice of orbitals often changes a share by 10 to 60% of itself, and typically moves a centre by 0.1 eV, or by 0.3 for an early metal's d and 0.7 for a metal's p."}, "notes": ["Our DFT code projects the states on free atoms' orbitals, made orthogonal by Löwdin's method, and our own script averages over energy, so counts and shares are approximate.", "A shell's centre is the mean energy of the middle 80% of its filled states, over all its element's atoms, and its marks are the means around their 10% and 90% points. Its count includes its share of the bonds, so a formally empty shell has one too.", "Energies are from the Fermi level, and states are counted down to −12 eV, or −17 for La 5d and P 3p. A shell may have gaps between its marks, so its centre is a mean and needn't be a level. Weight in a distant band can pull a mark far out, and the centre too.", "Densities of states are of both spins, and are converged to about 5%, except beside narrow peaks and in dips. Those at the Fermi level are averaged over about 0.1 eV, so beside a steep edge they take in its tail.", "The rest of the states lies in shells that aren't named, such as most elements' outer s, or in no orbital, as between the atoms. Most metals' empty p shells aren't projected on, so their neighbours' counts and shares take in part of that weight.", "The d shell of La is wide enough to take in part of the neighbours' states, so its weight in the filled states and at the Fermi level can be too high.", "The f shell of La is empty in the free atom, so its count is mixed in from other states, and its weight in the filled states and at the Fermi level depends much on the projection.", "These states are calculated without spin–orbit coupling, which would split Pt 5d."], "values": {"filled_shells": {"La 5d": {"electrons_per_atom": 2.2, "centre_eV": -3.47, "lower_mark_eV": null, "upper_mark_eV": -0.6}, "La 4f": {"electrons_per_atom": 0.2, "centre_eV": -2.54, "lower_mark_eV": -5.6, "upper_mark_eV": -0.4}, "Pt 5d": {"electrons_per_atom": 8.9, "centre_eV": -3.87, "lower_mark_eV": -6.2, "upper_mark_eV": -1.8}, "P 3p": {"electrons_per_atom": 3.6, "centre_eV": -4.81, "lower_mark_eV": -7.3, "upper_mark_eV": -1.2}}, "states_at_the_fermi_level_per_eV_per_atom": 0.26, "mean_states_per_eV_per_atom_in_ranges_from_the_fermi_level": {"−1.5 to 0 eV": 0.41, "−0.3 to 0 eV": 0.3, "0 to 0.3 eV": 0.21, "0 to 1.5 eV": 0.35}, "shares_at_the_fermi_level_percent": {"La 5d": 39, "Pt 5d": 22, "P 3p": 18, "La 4f": 6, "the rest": 17}, "states_at_the_fermi_level_per_eV_per_atom_of_its_element": {"La 5d": 0.46, "La 4f": 0.067, "Pt 5d": 0.13, "P 3p": 0.14}}, "structure": {"cell": {"a": 4.203, "c": 19.248}, "sites": [["La", "4e", 0, 0, 0.1283], ["Pt", "4e", 0, 0, 0.3046], ["Pt", "4f", 0, 0.5, 0.5002], ["P", "2c", 0, 0.5, 0.25], ["P", "4e", 0, 0, 0.4278]], "relaxed_in": "r²SCAN", "starting_structure": "a guess, made by putting other elements into another crystal's structure, and relaxing or resizing it with learned potentials"}, "ground_state": {"method": "r²SCAN", "program": "our DFT code", "energy_above_hull_meV_per_atom": 0, "magnetic_order": "none"}, "notes_on_the_results": {"notes": ["Part of La 5d lies far down, among the s bands, which pull its lower mark down to −8.8 eV, so that isn't given as a value.", "Within 1.5 eV of the Fermi level the density of states, per eV and atom and averaged over about 0.1 eV, is highest (0.74) at +1.35 eV. Within 1.5 eV of the Fermi level it is lowest (0.20) at +0.20 eV."]}, "run_times": {"this_property": ["Our DFT code, r²SCAN single point with density of states (9 atoms, 9×9×9 k-mesh, 16×16×16 k-mesh for the density of states): 71 s on 16 vCPUs (AMD EPYC)."]}}